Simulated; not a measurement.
{"formula": "YTiTaO6", "space_group": "P2_1/c", "property": "Bader charges", "method": {"name": "r²SCAN, with Bader's analysis of the density", "program": "our DFT code", "known_error": "In our tests on over 100 crystals, our DFT code's and VASP's mean charges of an element differed by 0.01 e in the median, and by about 0.3 e at most, in perchlorates, where our DFT code's match a calculation with all the electrons."}, "notes": ["Sites are numbered by element in the order of the structure's list, and are given only where an element's atoms differ by 0.05 e or more.", "A Bader charge is not an oxidation state: in a salt it's usually smaller, and in an alloy it also counts how the atoms share the space.", "Our own script averages the atoms' charges, and gives any maximum of the density on a bond between two like atoms of a non-metal or metalloid to those atoms.", "The values leave out spin–orbit coupling.", "The remaining notes are on the crystal's structure and ground state.", "In a wide-gap oxide of Ti, V, Nb, Ta, Mo or W, the gap in r²SCAN is typically 0 to 15% below the measured edge of absorption, by our tests."], "values": {"mean_charges_e": {"Y": 2.3, "Ti": 2.33, "Ta": 3.01, "O": -1.27}, "charges_of_unlike_sites_e": {"O1": -1.32, "O2": -1.19, "O3": -1.29, "O4": -1.26, "O5": -1.25, "O6": -1.31}, "mean_basin_volumes_Å3": {"Y": 11.9, "Ti": 7.2, "Ta": 9.2, "O": 12.9}}, "structure": {"cell": {"a": 5.186, "b": 14.627, "c": 5.573, "beta": 90.4}, "sites": [["Y", "4e", 0.2463, 0.0002, 0.2328], ["Ti", "4e", 0.1831, 0.6646, 0.187], ["Ta", "4e", 0.3217, 0.1691, 0.6776], ["O", "4e", 0.034, 0.0926, 0.5598], ["O", "4e", 0.0838, 0.5871, 0.41], ["O", "4e", 0.1483, 0.2396, 0.3662], ["O", "4e", 0.3566, 0.7419, 0.861], ["O", "4e", 0.4159, 0.0852, 0.9089], ["O", "4e", 0.4656, 0.5932, 0.0661]], "relaxed_in": "r²SCAN", "starting_structure": "a guess, made by putting other elements into another crystal's structure, and relaxing or resizing it with learned potentials"}, "ground_state": {"method": "r²SCAN", "program": "our DFT code", "energy_above_hull_meV_per_atom": 0, "magnetic_order": "none"}, "run_times": {"this_property": ["Our DFT code, r²SCAN single point with Bader charges (36 atoms, 100 k-points): 25 s on 16 vCPUs (AMD EPYC)."]}}